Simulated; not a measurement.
{"material": "R-3m RbPrSe₂(0001) on Fm-3m CaF₂(111)", "family": "junctions of semiconductors and insulators", "design": {"substrate": "CaF2", "film": "RbPrSe2", "fit": 1}, "method": "One abrupt interface between two stoichiometric slabs in vacuum, at 0 K, with the film strained to the substrate. Indices are on the axes of each space group's standard setting. Each crystal was relaxed beforehand in r²SCAN+rVV10 in VASP. The learned potential PET-MAD ranked its faces and endings, and with D3 chose the arrangement, and but for magnetic metals and some other magnets set the film's thinning and inner displacements and each slab's far face, which DFT holds as they are. r²SCAN+rVV10 in our DFT code (PAW, 480 eV, dipole correction) relaxed up to 6 Å on each side of the interface, and the same atoms of each slab alone, for up to three pairs of endings. The values are those of the pair with the highest work of separation less the cost of its two cuts, which is the potential's less what the bare slabs gain in DFT. Band edges are those of the unstrained bulk crystals in HSE06, plus any spin–orbit shift from r²SCAN in VASP, lined up by the atoms' potentials in each slab's middle, and followed to the interface along any field there.", "check_against_measurements": {"summary": "The valence offsets were compared with published measurements on 103 pairs, whatever face was measured, and the conduction offsets on 40, many of them derived from measured gaps. They were 0.91 and 0.93 eV off (root mean square). Half of the valence offsets were within 0.38 eV, but 19 missed by over 1 eV, and the worst by 3.9 eV. Sorted afterwards, those with a face that is said to be made neutral by a partly filled plane, or with a warning of a field, did no better than predicting no change, and those with a gap of over 6 eV were about 1.2 eV off. The work and the dipole are unchecked. About a fifth of the library was added after this comparison: most of its magnets, ordered alloys and semimetals, every crystal of over 24 atoms, and those with Pr, Nd or a noble gas.", "properties": {"valence offset": {"bar": "missed, with a mean error in a change of 0.92 eV, against a bar of 0.35 and 1.76 for predicting no change", "least_change_taken_as_resolved": "0.95 eV"}, "conduction offset": {"bar": "missed, with a mean error in a change of 0.70 eV, against a bar of 0.35 and 1.42 for predicting no change", "least_change_taken_as_resolved": "0.95 eV"}}}, "known_limit": "Our DFT code often warns that a k-mesh, which is shifted off Γ, lacks the crystal's symmetry. For 107 bulk crystals with that warning, the HSE06 gaps were within 0.1 eV of VASP's. Its effect on the slabs is untested.", "warnings": ["The 4f electrons of Pr are held in the core, as for a trivalent atom, by pslibrary's PAW files with an added f projector that was set by agreement with VASP.", "In real RbPrSe₂, 4f levels can lie inside this gap, which may then be narrower, and neither code has them.", "Nothing tests how far the two crystals would react in time, or whether this interface could be grown. Other faces, endings or oxygen contents can give very different values."], "caution": "Some of these results are doubtful; see the notes after them.", "substrate": {"formula": "CaF2", "space_group": "Fm-3m", "lattice_lengths_A": [5.427, 5.427, 5.427], "face": "(111)", "cells_in_the_ending": 1, "outer_planes_before_relaxing": "F, Ca at 0.8 Å, F at 1.6 Å", "on_the_relaxed_bare_face": "each element's outermost atom lies at a depth of 0.0 Å for F and 0.8 Å for Ca", "hse06_gap_eV": 9.49, "r2scan_rvv10_gap_without_spin_orbit_coupling_eV": 7.94, "spin_orbit_coupling_included": false, "bare_ionisation_energy_eV": 9.65, "bare_electron_affinity_eV": 0.16}, "film": {"formula": "RbPrSe2", "space_group": "R-3m", "lattice_lengths_A": [4.378, 4.378, 23.768], "face": "(0001)", "cells_in_the_ending": 2, "outer_planes_before_relaxing": "Rb, Se₂ at 2.3 Å", "on_the_relaxed_bare_face": "each element's outermost atom lies at a depth of 0.0 Å for Rb, 2.0 Å for Se and 3.6 Å for Pr", "note": "The lattice lengths are the unstrained crystal's, and the bare levels the strained film's.", "hse06_gap_eV": 2.51, "r2scan_rvv10_gap_without_spin_orbit_coupling_eV": 2.19, "spin_orbit_coupling_included": true, "bare_ionisation_energy_eV": 2.4, "bare_electron_affinity_eV": -0.12}, "fit": "6 cells of RbPrSe₂(0001) on 8 of CaF₂(111), with [1-100] along [10-1], in 102.0 Å² and 216 atoms; the film is strained by +1.2% and +1.2% in the plane and −1.0% along its normal", "values": {"valence_offset_eV": 7.31, "conduction_offset_eV": 0.33, "work_of_separation_J_per_m2": 0.13, "shortest_distance_across_A": 2.8, "interface_dipole_eV": 0.05, "alignment": "staggered (type II), with the lower conduction edge in CaF₂ and the higher valence edge in RbPrSe₂"}, "standard_errors": {}, "definitions": {"valence_offset_eV": "The film's valence edge less the substrate's.", "conduction_offset_eV": "The film's conduction edge less the substrate's.", "work_of_separation_J_per_m2": "The energy to part the interface into two relaxed slabs, with the film still strained.", "shortest_distance_across_A": "The shortest distance between an atom of the substrate and one of the film.", "interface_dipole_eV": "How far joining raises the film's levels against the substrate's, from where a common vacuum level puts them."}, "search": ["the learned potential PET-MAD, with D3's dispersion, relaxed 32 placings, and has a work of separation of 0.44 J/m² for this one", "CaF₂ ends, before relaxing and in one cell of its face, in F, Ca at 0.8 Å, F at 1.6 Å", "RbPrSe₂(0001) is made neutral by a partly filled outer plane, and ends, before relaxing and in 2 cells of its face, in Rb, Se₂ at 2.3 Å", "the potential has no spin, and was given La in place of Pr"], "other_endings": [], "bonding": "shortest distance across 2.80 Å (Rb–F, the film's atom first); contacts within 1.17 times their covalent radii and 0.7 Å of both atoms' shortest: Rb–F 1.0 per nm² at 2.80 Å, Rb–Ca 1.0 per nm² at 3.57 Å", "structure": {"cell_A": [[7.675, 0.0, 0.0], [0.0, 13.293, 0.0], [0.0, 0.0, 56.0]], "symbols": "F Ca F F Ca F F Ca F F Ca F F Ca F F Ca F F Ca F F Ca F F Ca F F Ca F F Ca F F Ca F F Ca F F Ca F F Ca F F Ca F F Ca F F Ca F F Ca F F Ca F F Ca F F Ca F F Ca F F Ca F F Ca F F Ca F F Ca F F Ca F F Ca F F Ca F F Ca F F Ca F F Ca F F Ca F F Ca F F Ca F F Ca F F Ca F F Ca F F Ca F F Ca F F Ca F F Ca F F Ca F F Ca F F Ca F F Ca F F Ca F Rb Se Se Pr Pr Se Se Rb Rb Se Se Pr Pr Se Se Rb Rb Se Se Pr Pr Se Se Rb Rb Se Se Pr Pr Se Se Rb Rb Se Se Pr Pr Se Se Rb Rb Se Se Pr Pr Se Se Rb Rb Se Se Pr Pr Se Se Rb Rb Se Se Pr Pr Se Se Rb Rb Se Se Pr Pr Se Se Rb", "substrate_atoms": 144, "positions_from_the_learned_potential_A": [[0.0, 0.0, 6.52], [1.92, 1.11, 7.33], [0.0, 2.22, 8.12], [1.92, 1.11, 9.66], [7.67, 2.21, 10.44], [0.0, 13.29, 11.23], [0.0, 2.22, 12.8], [0.0, 0.0, 13.59], [1.92, 1.11, 14.37], [0.0, 0.0, 15.94], [1.92, 1.11, 16.72], [0.0, 2.22, 17.5], [1.91, 1.11, 19.12], [7.67, 2.2, 19.83], [0.0, 13.29, 20.71], [7.67, 2.18, 22.29], [0.01, 13.28, 23.02], [2.01, 1.13, 23.95], [3.84, 0.0, 6.52], [5.76, 1.11, 7.33], [3.84, 2.22, 8.12], [5.76, 1.11, 9.66], [3.83, 2.21, 10.44], [3.84, 13.29, 11.23], [3.84, 2.22, 12.8], [3.84, -0.0, 13.59], [5.76, 1.11, 14.37], [3.84, -0.0, 15.94], [5.76, 1.11, 16.72], [3.84, 2.22, 17.5], [5.76, 1.11, 19.11], [3.84, 2.22, 19.82], [3.84, 0.01, 20.67], [3.83, 2.25, 22.23], [3.84, 0.02, 22.92], [5.65, 1.15, 23.95], [1.92, 3.33, 6.52], [3.84, 4.43, 7.33], [1.92, 5.54, 8.12], [3.84, 4.43, 9.66], [1.92, 5.54, 10.44], [1.92, 3.32, 11.23], [1.92, 5.54, 12.8], [1.92, 3.32, 13.59], [3.84, 4.43, 14.37], [1.92, 3.32, 15.94], [3.84, 4.43, 16.72], [1.92, 5.54, 17.5], [3.84, 4.42, 19.12], [1.91, 5.54, 19.82], [1.9, 3.32, 20.69], [1.93, 5.54, 22.25], [1.9, 3.33, 22.97], [3.83, 4.43, 23.99], [0.0, 6.65, 6.52], [1.92, 7.75, 7.33], [0.0, 8.86, 8.12], [1.92, 7.75, 9.66], [7.67, 8.86, 10.44], [0.0, 6.64, 11.23], [0.0, 8.86, 12.8], [0.0, 6.65, 13.59], [1.92, 7.75, 14.37], [0.0, 6.65, 15.94], [1.92, 7.75, 16.72], [0.0, 8.86, 17.5], [1.91, 7.76, 19.11], [7.67, 8.85, 19.82], [7.67, 6.64, 20.7], [0.0, 8.82, 22.27], [7.67, 6.63, 23.0], [2.01, 7.74, 23.93], [5.76, 3.33, 6.52], [0.0, 4.43, 7.33], [5.76, 5.54, 8.12], [0.0, 4.43, 9.66], [5.75, 5.54, 10.44], [5.76, 3.32, 11.23], [5.76, 5.54, 12.8], [5.76, 3.32, 13.59], [0.0, 4.43, 14.37], [5.76, 3.32, 15.94], [0.0, 4.43, 16.72], [5.76, 5.54, 17.5], [0.0, 4.43, 19.11], [5.76, 5.53, 19.82], [5.77, 3.31, 20.69], [5.74, 5.53, 22.24], [5.76, 3.33, 22.97], [7.66, 4.43, 23.83], [3.84, 6.65, 6.52], [5.76, 7.75, 7.33], [3.84, 8.86, 8.12], [5.76, 7.75, 9.66], [3.83, 8.86, 10.44], [3.84, 6.64, 11.23], [3.84, 8.86, 12.8], [3.84, 6.65, 13.59], [5.76, 7.75, 14.37], [3.84, 6.65, 15.94], [5.76, 7.75, 16.72], [3.84, 8.86, 17.5], [5.76, 7.75, 19.11], [3.84, 8.87, 19.81], [3.84, 6.65, 20.64], [3.85, 8.88, 22.21], [3.84, 6.66, 22.88], [5.68, 7.73, 23.91], [1.92, 9.97, 6.52], [3.84, 11.08, 7.33], [1.92, 12.19, 8.12], [3.84, 11.08, 9.66], [1.92, 12.18, 10.44], [1.92, 9.97, 11.23], [1.92, 12.19, 12.8], [1.92, 9.97, 13.59], [3.84, 11.08, 14.37], [1.92, 9.97, 15.94], [3.84, 11.08, 16.72], [1.92, 12.19, 17.5], [3.84, 11.08, 19.12], [1.91, 12.19, 19.83], [1.9, 9.97, 20.68], [1.93, 12.19, 22.26], [1.91, 9.95, 22.95], [3.84, 11.05, 23.89], [5.76, 9.97, 6.52], [0.0, 11.08, 7.33], [5.76, 12.19, 8.12], [0.0, 11.08, 9.66], [5.75, 12.18, 10.44], [5.76, 9.97, 11.23], [5.76, 12.19, 12.8], [5.76, 9.97, 13.59], [0.0, 11.08, 14.37], [5.76, 9.97, 15.94], [0.0, 11.08, 16.72], [5.76, 12.19, 17.5], [0.0, 11.08, 19.11], [5.77, 12.19, 19.83], [5.78, 9.97, 20.69], [5.75, 12.19, 22.27], [5.78, 9.95, 22.96], [0.02, 11.06, 23.85], [3.85, 2.01, 49.48], [6.38, 2.01, 47.44], [2.55, 4.23, 47.48], [1.24, 2.01, 45.87], [5.13, 4.23, 45.83], [3.82, 2.01, 44.24], [7.66, 4.23, 44.24], [2.55, 4.23, 41.91], [6.38, 2.01, 41.91], [5.11, 4.23, 39.58], [1.27, 2.01, 39.58], [7.66, 4.23, 37.99], [3.83, 2.01, 37.99], [2.55, 4.23, 36.39], [6.38, 2.01, 36.39], [1.27, 2.01, 34.07], [5.1, 4.23, 34.07], [3.86, 2.02, 31.83], [7.64, 4.23, 31.81], [6.41, 2.02, 30.11], [2.54, 4.23, 30.2], [1.31, 2.02, 28.65], [5.08, 4.24, 28.58], [3.8, 2.02, 26.33], [3.85, 6.44, 49.48], [6.38, 6.44, 47.44], [2.55, 8.66, 47.48], [1.24, 6.44, 45.87], [5.13, 8.66, 45.83], [3.82, 6.45, 44.24], [7.66, 8.66, 44.24], [2.55, 8.66, 41.91], [6.38, 6.44, 41.91], [5.11, 8.66, 39.58], [1.27, 6.44, 39.58], [7.66, 8.66, 37.99], [3.83, 6.44, 37.99], [2.55, 8.66, 36.39], [6.38, 6.45, 36.39], [1.27, 6.44, 34.07], [5.1, 8.66, 34.07], [3.85, 6.44, 31.84], [7.63, 8.65, 31.84], [6.41, 6.44, 30.13], [2.52, 8.65, 30.25], [1.3, 6.46, 28.66], [5.08, 8.66, 28.64], [3.8, 6.49, 26.42], [3.85, 10.87, 49.48], [6.38, 10.88, 47.44], [2.55, 13.09, 47.48], [1.24, 10.87, 45.87], [5.13, 13.09, 45.83], [3.82, 10.88, 44.24], [7.66, 13.09, 44.24], [2.55, 13.09, 41.91], [6.38, 10.88, 41.91], [5.11, 13.09, 39.58], [1.27, 10.87, 39.58], [7.66, 13.09, 37.99], [3.83, 10.88, 37.99], [2.55, 13.09, 36.39], [6.38, 10.88, 36.39], [1.27, 10.88, 34.07], [5.1, 13.09, 34.07], [3.84, 10.88, 31.86], [7.63, 13.11, 31.83], [6.39, 10.89, 30.17], [2.53, 13.11, 30.23], [1.26, 10.88, 28.72], [5.07, 13.1, 28.61], [3.72, 10.85, 26.6]], "relaxed_positions_A": [[0.0, 0.0, 6.52], [1.92, 1.11, 7.33], [0.0, 2.22, 8.12], [1.92, 1.11, 9.66], [7.67, 2.21, 10.44], [0.0, 13.29, 11.23], [0.0, 2.22, 12.8], [0.0, 0.0, 13.59], [1.92, 1.11, 14.37], [0.0, 0.0, 15.94], [1.92, 1.11, 16.72], [0.0, 2.22, 17.5], [1.92, 1.11, 19.07], [7.67, 2.21, 19.86], [0.0, 13.29, 20.67], [7.68, 2.19, 22.22], [-0.0, 13.3, 23.05], [1.99, 1.13, 23.8], [3.84, 0.0, 6.52], [5.76, 1.11, 7.33], [3.84, 2.22, 8.12], [5.76, 1.11, 9.66], [3.83, 2.21, 10.44], [3.84, 13.29, 11.23], [3.84, 2.22, 12.8], [3.84, 0.0, 13.59], [5.76, 1.11, 14.37], [3.84, 0.0, 15.94], [5.76, 1.11, 16.72], [3.84, 2.22, 17.5], [5.76, 1.11, 19.07], [3.84, 2.22, 19.85], [3.84, 0.01, 20.63], [3.84, 2.25, 22.18], [3.84, 0.01, 22.93], [5.69, 1.13, 23.79], [1.92, 3.33, 6.52], [3.84, 4.43, 7.33], [1.92, 5.54, 8.12], [3.84, 4.43, 9.66], [1.92, 5.54, 10.44], [1.92, 3.32, 11.23], [1.92, 5.54, 12.8], [1.92, 3.32, 13.59], [3.84, 4.43, 14.37], [1.92, 3.32, 15.94], [3.84, 4.43, 16.72], [1.92, 5.54, 17.5], [3.84, 4.43, 19.07], [1.91, 5.54, 19.85], [1.91, 3.32, 20.65], [1.94, 5.54, 22.18], [1.9, 3.33, 22.98], [3.83, 4.45, 23.85], [0.0, 6.65, 6.52], [1.92, 7.75, 7.33], [0.0, 8.86, 8.12], [1.92, 7.75, 9.66], [7.67, 8.86, 10.44], [0.0, 6.64, 11.23], [0.0, 8.86, 12.8], [0.0, 6.65, 13.59], [1.92, 7.75, 14.37], [0.0, 6.65, 15.94], [1.92, 7.75, 16.72], [0.0, 8.86, 17.5], [1.91, 7.76, 19.07], [7.67, 8.85, 19.85], [7.67, 6.64, 20.66], [0.0, 8.83, 22.2], [7.68, 6.64, 23.03], [1.98, 7.74, 23.77], [5.76, 3.33, 6.52], [0.0, 4.43, 7.33], [5.76, 5.54, 8.12], [0.0, 4.43, 9.66], [5.75, 5.54, 10.44], [5.76, 3.32, 11.23], [5.76, 5.54, 12.8], [5.76, 3.32, 13.59], [0.0, 4.43, 14.37], [5.76, 3.32, 15.94], [0.0, 4.43, 16.72], [5.76, 5.54, 17.5], [-0.0, 4.43, 19.07], [5.77, 5.53, 19.85], [5.77, 3.32, 20.65], [5.73, 5.54, 22.18], [5.77, 3.33, 22.99], [7.68, 4.44, 23.7], [3.84, 6.65, 6.52], [5.76, 7.75, 7.33], [3.84, 8.86, 8.12], [5.76, 7.75, 9.66], [3.83, 8.86, 10.44], [3.84, 6.64, 11.23], [3.84, 8.86, 12.8], [3.84, 6.65, 13.59], [5.76, 7.75, 14.37], [3.84, 6.65, 15.94], [5.76, 7.75, 16.72], [3.84, 8.86, 17.5], [5.76, 7.76, 19.07], [3.84, 8.87, 19.84], [3.84, 6.65, 20.6], [3.84, 8.88, 22.16], [3.84, 6.66, 22.89], [5.7, 7.74, 23.76], [1.92, 9.97, 6.52], [3.84, 11.08, 7.33], [1.92, 12.19, 8.12], [3.84, 11.08, 9.66], [1.92, 12.18, 10.44], [1.92, 9.97, 11.23], [1.92, 12.19, 12.8], [1.92, 9.97, 13.59], [3.84, 11.08, 14.37], [1.92, 9.97, 15.94], [3.84, 11.08, 16.72], [1.92, 12.19, 17.5], [3.84, 11.08, 19.08], [1.91, 12.19, 19.86], [1.91, 9.97, 20.64], [1.93, 12.2, 22.19], [1.9, 9.96, 22.96], [3.84, 11.07, 23.78], [5.76, 9.97, 6.52], [0.0, 11.08, 7.33], [5.76, 12.19, 8.12], [0.0, 11.08, 9.66], [5.75, 12.18, 10.44], [5.76, 9.97, 11.23], [5.76, 12.19, 12.8], [5.76, 9.97, 13.59], [0.0, 11.08, 14.37], [5.76, 9.97, 15.94], [0.0, 11.08, 16.72], [5.76, 12.19, 17.5], [0.0, 11.08, 19.07], [5.77, 12.19, 19.86], [5.77, 9.97, 20.64], [5.75, 12.2, 22.2], [5.77, 9.96, 22.97], [0.0, 11.07, 23.7], [3.84, 2.01, 49.4], [6.38, 2.01, 47.36], [2.55, 4.23, 47.4], [1.23, 2.01, 45.79], [5.12, 4.23, 45.75], [3.82, 2.01, 44.15], [7.66, 4.23, 44.15], [2.54, 4.23, 41.83], [6.38, 2.01, 41.83], [5.1, 4.23, 39.5], [1.26, 2.01, 39.5], [7.66, 4.23, 37.91], [3.82, 2.01, 37.91], [2.54, 4.23, 36.31], [6.38, 2.01, 36.31], [1.26, 2.01, 33.99], [5.1, 4.23, 33.99], [3.84, 2.02, 31.67], [7.64, 4.22, 31.66], [6.41, 2.02, 30.03], [2.52, 4.23, 30.09], [1.28, 2.01, 28.49], [5.09, 4.22, 28.44], [3.77, 2.01, 26.43], [3.84, 6.44, 49.4], [6.38, 6.44, 47.36], [2.55, 8.66, 47.4], [1.23, 6.44, 45.79], [5.12, 8.66, 45.75], [3.82, 6.44, 44.15], [7.66, 8.66, 44.15], [2.54, 8.66, 41.83], [6.38, 6.44, 41.83], [5.1, 8.66, 39.5], [1.26, 6.44, 39.5], [7.66, 8.66, 37.91], [3.82, 6.44, 37.91], [2.54, 8.66, 36.31], [6.38, 6.44, 36.31], [1.26, 6.44, 33.99], [5.1, 8.66, 33.99], [3.84, 6.44, 31.67], [7.63, 8.65, 31.67], [6.41, 6.43, 30.04], [2.51, 8.65, 30.1], [1.28, 6.44, 28.48], [5.09, 8.64, 28.47], [3.8, 6.43, 26.46], [3.84, 10.87, 49.4], [6.38, 10.87, 47.36], [2.55, 13.09, 47.4], [1.23, 10.87, 45.79], [5.12, 13.09, 45.75], [3.82, 10.87, 44.15], [7.66, 13.09, 44.15], [2.54, 13.09, 41.83], [6.38, 10.87, 41.83], [5.1, 13.09, 39.5], [1.26, 10.87, 39.5], [7.66, 13.09, 37.91], [3.82, 10.87, 37.91], [2.54, 13.09, 36.31], [6.38, 10.87, 36.31], [1.26, 10.87, 33.99], [5.1, 13.09, 33.99], [3.83, 10.87, 31.67], [7.63, 13.09, 31.67], [6.4, 10.87, 30.06], [2.51, 13.1, 30.1], [1.25, 10.88, 28.51], [5.09, 13.1, 28.46], [3.79, 10.87, 26.57]], "largest_force_eV_per_A": 0.068}, "notes_on_the_results": {"warnings": ["RbPrSe₂'s bare levels, and so the dipole, are those of its partly filled plane, and may be far from a real surface's. So may the line-up, where the crystals hardly bond."]}, "run_times": ["structure search with the learned potential PET-MAD and D3 (216 atoms): 240 s on 16 vCPUs (AMD EPYC).", "r²SCAN+rVV10 potentials and edges of a bulk crystal in our DFT code, 2 runs (3 to 4 atoms): 6 to 9 s each on 16 vCPUs (AMD EPYC, Intel Xeon).", "HSE06 band edges of a bulk crystal in our DFT code (3 atoms): 5 s on 16 vCPUs (Intel Xeon).", "HSE06 band edges of a bulk crystal in our DFT code (4 atoms): 21 s on 16 vCPUs (AMD EPYC).", "r²SCAN+rVV10 relaxation of a slab in our DFT code (216 atoms): 3,871 s on 16 vCPUs (AMD EPYC).", "r²SCAN+rVV10 relaxation of a slab in our DFT code, 3 runs (72 to 216 atoms): 59 to 778 s each on 16 vCPUs (AMD EPYC, Intel Xeon).", "r²SCAN+rVV10 single point of a slab in our DFT code, 3 runs (72 to 216 atoms): 36 to 630 s each on 16 vCPUs (AMD EPYC, Intel Xeon)."]}